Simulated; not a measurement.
{"formula": "LaAl6", "space_group": "P4/nbm", "property": "Bader charges", "method": {"name": "r²SCAN, with Bader's analysis of the density", "program": "our DFT code", "known_error": "In our tests on over 100 crystals, our DFT code's and VASP's mean charges of an element differed by 0.01 e in the median, and by about 0.3 e at most, in perchlorates, where our DFT code's match a calculation with all the electrons."}, "notes": ["Sites are numbered by element in the order of the structure's list, and are given only where an element's atoms differ by 0.05 e or more.", "A Bader charge is not an oxidation state: in a salt it's usually smaller, and in an alloy it also counts how the atoms share the space.", "Our own script averages the atoms' charges, and gives any maximum of the density on a bond between two like atoms of a non-metal or metalloid to those atoms.", "Electrons between the atoms, as in an electride, count as an atom's unless the density has a maximum there."], "values": {"mean_charges_e": {"La": 1.2, "Al": -0.2}, "charges_of_unlike_sites_e": {"Al1": -0.63, "Al2": 0.01}, "mean_basin_volumes_Å3": {"La": 23.3, "Al": 20.1}}, "structure": {"origin_choice": 2, "cell": {"a": 5.998, "c": 8.013}, "sites": [["La", "2c", 0.75, 0.25, 0], ["Al", "4g", 0.25, 0.25, 0.1623], ["Al", "8m", 0.0653, 0.9347, 0.3543]], "relaxed_in": "r²SCAN", "starting_structure": "a guess, made by putting other elements into another crystal's structure, and relaxing or resizing it with learned potentials"}, "ground_state": {"method": "r²SCAN", "program": "our DFT code", "energy_above_hull_meV_per_atom": 70, "magnetic_order": "none"}, "run_times": {"this_property": ["Our DFT code, r²SCAN single point with Bader charges (14 atoms, 294 k-points): 31 s on 4 vCPUs (AMD EPYC)."]}}